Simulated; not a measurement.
{"material": "Pmmn Ag₃Sn(100) on F-43m SiC(111)B", "family": "metals on semiconductors and insulators", "design": {"substrate": "SiC", "film": "Ag3Sn", "fit": 1}, "method": "One abrupt interface between two stoichiometric slabs in vacuum, at 0 K, with the film strained to the substrate. Indices are on the axes of each space group's standard setting. Each crystal was relaxed beforehand in r²SCAN+rVV10 in VASP. The learned potential PET-MAD ranked its faces and endings, and with D3 chose the arrangement, and but for magnetic metals and some other magnets set the film's thinning and inner displacements and each slab's far face, which DFT holds as they are. r²SCAN+rVV10 in our DFT code (PAW, 480 eV, dipole correction) relaxed up to 6 Å on each side of the interface, and the same atoms of each slab alone, for up to three pairs of endings. The values are those of the pair with the highest work of separation less the cost of its two cuts, which is the potential's less what the bare slabs gain in DFT. Band edges are those of the unstrained bulk crystals in HSE06, plus any spin–orbit shift from r²SCAN in VASP, lined up by the atoms' potentials in each slab's middle, and followed to the interface along any field there.", "check_against_measurements": {"summary": "The barriers were compared with published measurements on 249 pairs, whatever face was measured and with a pair's two barriers related by its measured gap, and were 0.45 eV off for electrons and 0.53 for holes (root mean square), with the largest misses on wide gaps. Their differences between two substrates under one metal beat predicting none, though for electrons only narrowly without the gaps of over 5 eV, but those between two metals on one substrate didn't: they were 0.44 eV off against 0.38, though 70% of those measured at 0.2 eV or more had the right sign. The works were compared with those of 62 pairs, mostly from liquid drops on ceramics or glass and then raised by 28% (the median by which the solid metals' calculated surface energies exceed their liquids' measured surface tensions), and were 0.76 J/m² too high on average, most of all on nitrides, SiC and diamond, and their differences were worse than predicting none (1.04 against 0.54 J/m²). The dipole is unchecked. Where two metals' barriers were calculated to differ by 0.65 eV or more, the measured difference was typically a third of that, so a ranking of metals is the calculation's, and may not hold in real contacts. The 25 electron barriers that were calculated at 0.6 eV or less, with 1.5 eV or more for holes, were 0.5 eV too low on average. About a fifth of the library was added after this comparison: most of its magnets, ordered alloys and semimetals, every crystal of over 24 atoms, and those with Pr, Nd or a noble gas. Eleven electron barriers with those metals, seven of them Cr's, were then 0.77 eV off, or 0.43 without Cr on BN, which was 2.2 eV too low. Three more were stopped unfinished.", "properties": {"electron barrier": {"bar": "missed, with an error in a change of substrate of 0.63 eV, against a bar of 0.40 and 1.31 for predicting no change", "least_change_taken_as_resolved": "0.65 eV"}, "hole barrier": {"bar": "missed, with an error in a change of substrate of 0.80 eV, against a bar of 0.40 and 1.71 for predicting no change", "least_change_taken_as_resolved": "0.8 eV"}}, "failed": {"a barrier's change between two metals on one substrate": "an error of 0.44 eV, against a bar of 0.40 and 0.38 for predicting no change", "work of separation": "an error in a change of 1.04 J/m², against a bar of 0.45 and 0.54 for predicting no change"}}, "warnings": ["Nothing tests how far the two crystals would react in time, or whether this interface could be grown. Other faces, endings or oxygen contents can give very different values."], "caution": "Some of these results are doubtful; see the notes after them.", "substrate": {"formula": "SiC", "space_group": "F-43m", "lattice_lengths_A": [4.35, 4.35, 4.35], "face": "(111)B", "cells_in_the_ending": 4, "outer_planes_before_relaxing": "C₃, Si₄ at 0.6 Å, C₄ at 2.5 Å", "on_the_relaxed_bare_face": "each element's outermost atom lies at a depth of 0.0 Å for C and 0.5 Å for Si", "hse06_gap_eV": 2.22, "r2scan_rvv10_gap_without_spin_orbit_coupling_eV": 1.68, "spin_orbit_coupling_included": false, "bare_ionisation_energy_eV": 7.66, "bare_electron_affinity_eV": 5.44}, "film": {"formula": "Ag3Sn", "space_group": "Pmmn", "lattice_lengths_A": [4.764, 6.022, 5.165], "face": "(100)", "cells_in_the_ending": 1, "outer_planes_before_relaxing": "Ag₃Sn, Ag₃Sn at 2.4 Å", "on_the_relaxed_bare_face": "each element's outermost atom lies at a depth of 0.0 Å for Sn and 0.2 Å for Ag", "note": "The lattice lengths are the unstrained crystal's, and the bare levels the strained film's.", "bare_work_function_eV": 4.48}, "fit": "2 cells of Ag₃Sn(100) on 8 of SiC(111)B, with [010] along [10-1], in 65.6 Å² and 184 atoms; the film is strained by +3.1% and +2.2% in the plane and −2.4% along its normal", "values": {"electron_barrier_eV": 0.34, "hole_barrier_eV": 1.88, "work_of_separation_J_per_m2": 2.71, "shortest_distance_across_A": 2.22, "interface_dipole_eV": -1.3}, "standard_errors": {"electron_barrier_eV": 0.08, "hole_barrier_eV": 0.08, "interface_dipole_eV": 0.08}, "definitions": {"electron_barrier_eV": "The substrate's conduction edge less the Fermi level.", "hole_barrier_eV": "The Fermi level less the substrate's valence edge.", "work_of_separation_J_per_m2": "The energy to part the interface into two relaxed slabs, with the film still strained.", "shortest_distance_across_A": "The shortest distance between an atom of the substrate and one of the film.", "interface_dipole_eV": "How far joining raises the film's levels against the substrate's, from where a common vacuum level puts them.", "standard_errors": "Rough allowances for tied endings, a field in a slab, charge in r²SCAN's bands or a semimetal's gap on the k-mesh. They aren't statistical, and leave out the method's own error."}, "search": ["the learned potential PET-MAD, with D3's dispersion, relaxed 32 placings of 2 pairs of endings, and has a work of separation of 2.76 J/m² for this one", "SiC(111)B is made neutral by a partly filled outer plane, and ends, before relaxing and in 4 cells of its face, in C₃, Si₄ at 0.6 Å, C₄ at 2.5 Å", "Ag₃Sn ends, before relaxing and in one cell of its face, in Ag₃Sn, Ag₃Sn at 2.4 Å"], "other_endings": ["in the same DFT with SiC ending in Si, C₄ at 1.9 Å, Si₄ at 2.5 Å, which ranks 0.73 J/m² behind: electron barrier 0.34 eV, hole barrier 1.88 eV, dipole +0.48 eV and work of separation 1.81 J/m², with a bare ionisation energy of 5.88 eV for SiC and Sn–C nearest across (its joined cell's furthest atom, of Si, moved 1.97 Å; less sure, for states deep in a bare slab's gap, a rearranged joined cell and a rearranged bare slab)"], "bonding": "shortest distance across 2.22 Å (Ag–C, the film's atom first); contacts within 1.17 times their covalent radii and 0.7 Å of both atoms' shortest: Ag–C 6.1 per nm² at 2.22 Å, Sn–C 3.1 per nm² at 2.25 Å, Ag–Si 9.2 per nm² at 2.70–2.73 Å", "structure": {"cell_A": [[6.152, 0.0, 0.0], [0.0, 10.656, 0.0], [0.0, 0.0, 46.08]], "symbols": "C Si Si Si Si C C C C Si Si Si Si C C C C Si Si Si Si C C C C Si Si Si Si C C C C Si Si Si Si C C C C Si Si Si Si C C C C Si Si Si Si C C C C Si Si Si Si C C C C Si Si Si Si C C C C Si Si Si Si C C C C Si Si Si Si C C C C Si Si Si Si C C C C Si Si Si Si C C C C Si Si Si Si C C C C Si Si Si Si C C C C Si Si Si Si C C C C Si Si Si Si C C C C Si Si Si Si C C C Ag Ag Ag Sn Ag Ag Ag Sn Ag Ag Ag Sn Ag Ag Ag Sn Ag Ag Ag Sn Ag Ag Ag Sn Ag Ag Ag Sn Ag Ag Ag Sn Ag Ag Ag Sn Ag Ag Ag Sn", "substrate_atoms": 144, "positions_from_the_learned_potential_A": [[3.08, 1.78, 6.51], [0.0, 3.55, 7.15], [1.6, 0.92, 7.4], [3.08, 3.48, 7.4], [4.56, 0.92, 7.4], [3.08, 1.78, 8.21], [1.52, 4.43, 7.85], [0.0, 1.79, 7.86], [4.63, 4.43, 7.85], [1.53, 4.44, 9.83], [3.08, 1.77, 9.99], [4.62, 4.44, 9.83], [0.0, 1.78, 9.83], [4.63, 2.67, 10.48], [6.15, 10.66, 10.44], [1.52, 2.67, 10.48], [3.08, 10.64, 10.48], [0.0, -0.0, 12.37], [4.61, 2.66, 12.37], [3.08, -0.0, 12.37], [1.54, 2.66, 12.37], [0.0, 3.55, 13.0], [1.54, 0.89, 13.0], [3.08, 3.55, 13.0], [4.61, 0.89, 13.0], [1.54, 0.89, 14.88], [0.0, 3.55, 14.88], [4.61, 0.89, 14.88], [3.08, 3.55, 14.88], [1.54, 4.44, 15.51], [3.08, 1.78, 15.51], [4.61, 4.44, 15.51], [0.0, 1.78, 15.51], [3.08, 1.78, 17.39], [1.54, 4.44, 17.39], [0.0, 1.78, 17.39], [4.61, 4.44, 17.39], [0.0, -0.0, 18.02], [4.61, 2.66, 18.02], [3.08, -0.0, 18.02], [1.54, 2.66, 18.02], [4.61, 2.66, 19.9], [3.08, 5.33, 19.9], [1.54, 2.66, 19.9], [0.0, 5.33, 19.9], [1.54, 0.89, 20.53], [0.0, 3.55, 20.53], [4.61, 0.89, 20.53], [3.08, 3.55, 20.53], [6.15, 3.55, 22.42], [1.54, 0.89, 22.42], [3.08, 3.55, 22.42], [4.61, 0.89, 22.42], [3.08, 1.77, 23.05], [1.54, 4.44, 23.04], [0.0, 1.78, 23.04], [4.61, 4.44, 23.04], [1.54, 4.44, 24.92], [3.08, 1.77, 24.93], [4.6, 4.44, 24.92], [0.0, 1.77, 24.92], [4.63, 2.67, 25.55], [3.07, 5.33, 25.53], [1.52, 2.67, 25.55], [6.14, 5.31, 25.55], [0.02, 10.65, 27.43], [4.55, 2.66, 27.43], [0.0, 5.39, 27.43], [1.64, 2.61, 27.42], [1.53, 0.87, 28.01], [3.08, 3.58, 28.01], [4.64, 0.89, 28.0], [0.0, 7.11, 6.51], [3.08, 8.88, 7.15], [4.67, 6.25, 7.4], [6.15, 8.81, 7.4], [1.48, 6.25, 7.4], [0.0, 7.1, 8.21], [4.6, 9.76, 7.85], [3.08, 7.12, 7.86], [1.55, 9.76, 7.85], [4.61, 9.76, 9.83], [6.15, 7.1, 9.99], [1.54, 9.76, 9.83], [3.08, 7.11, 9.83], [1.55, 8.0, 10.48], [3.08, 5.33, 10.44], [4.6, 8.0, 10.48], [6.15, 5.31, 10.48], [3.08, 5.33, 12.37], [1.54, 7.99, 12.37], [0.0, 5.33, 12.37], [4.61, 7.99, 12.37], [3.08, 8.88, 13.0], [4.61, 6.22, 13.0], [6.15, 8.88, 13.0], [1.54, 6.22, 13.0], [4.61, 6.22, 14.88], [3.08, 8.88, 14.88], [1.54, 6.22, 14.88], [6.15, 8.88, 14.88], [4.61, 9.77, 15.51], [0.0, 7.1, 15.51], [1.54, 9.77, 15.51], [3.08, 7.1, 15.51], [6.15, 7.1, 17.39], [4.61, 9.77, 17.39], [3.08, 7.1, 17.39], [1.54, 9.77, 17.39], [3.08, 5.33, 18.02], [1.54, 7.99, 18.02], [0.0, 5.33, 18.02], [4.61, 7.99, 18.02], [1.54, 7.99, 19.9], [0.0, 10.66, 19.9], [4.61, 7.99, 19.9], [3.08, 10.66, 19.9], [4.61, 6.22, 20.53], [3.08, 8.88, 20.53], [1.54, 6.22, 20.53], [6.15, 8.88, 20.53], [3.08, 8.88, 22.42], [4.61, 6.22, 22.42], [6.15, 8.88, 22.42], [1.54, 6.22, 22.42], [6.15, 7.1, 23.05], [4.61, 9.77, 23.04], [3.08, 7.11, 23.04], [1.54, 9.77, 23.04], [4.62, 9.77, 24.92], [6.15, 7.1, 24.93], [1.53, 9.77, 24.92], [3.07, 7.1, 24.92], [1.55, 8.0, 25.55], [6.15, 0.0, 25.53], [4.59, 8.0, 25.55], [3.08, 10.64, 25.55], [3.05, 5.32, 27.43], [1.43, 7.94, 27.42], [3.07, 0.07, 27.43], [4.67, 7.98, 27.43], [4.59, 6.22, 28.0], [6.14, 8.91, 28.01], [1.54, 6.2, 28.01], [1.54, 1.03, 39.31], [3.13, 3.61, 39.31], [6.12, 3.61, 39.31], [4.62, 1.0, 39.57], [4.62, 4.54, 37.03], [3.14, 1.84, 37.04], [6.1, 1.84, 37.04], [1.55, 4.49, 37.05], [1.55, 0.99, 34.71], [3.08, 3.6, 34.71], [0.01, 3.6, 34.71], [4.62, 0.97, 34.71], [4.69, 4.38, 32.37], [3.08, 1.85, 32.44], [0.08, 1.97, 32.33], [1.55, 4.5, 32.41], [1.59, 0.88, 30.21], [3.06, 3.57, 30.21], [0.05, 3.53, 29.27], [4.64, 0.92, 30.23], [1.54, 6.36, 39.31], [3.13, 8.94, 39.31], [6.12, 8.94, 39.31], [4.62, 6.33, 39.57], [4.62, 9.86, 37.03], [3.14, 7.17, 37.04], [6.1, 7.17, 37.04], [1.55, 9.81, 37.05], [1.55, 6.32, 34.71], [3.08, 8.93, 34.71], [0.01, 8.93, 34.71], [4.62, 6.3, 34.71], [4.56, 9.71, 32.38], [3.01, 7.3, 32.33], [0.01, 7.18, 32.44], [1.54, 9.83, 32.41], [1.5, 6.22, 30.21], [3.03, 8.85, 29.26], [0.03, 8.89, 30.21], [4.6, 6.25, 30.23]], "relaxed_positions_A": [[3.08, 1.78, 6.51], [0.0, 3.55, 7.15], [1.6, 0.92, 7.4], [3.08, 3.48, 7.4], [4.56, 0.92, 7.4], [3.08, 1.78, 8.21], [1.52, 4.43, 7.85], [0.0, 1.79, 7.86], [4.63, 4.43, 7.85], [1.53, 4.44, 9.83], [3.08, 1.77, 9.99], [4.62, 4.44, 9.83], [0.0, 1.78, 9.83], [4.63, 2.67, 10.48], [6.15, 10.66, 10.44], [1.52, 2.67, 10.48], [3.08, 10.64, 10.48], [0.0, 0.0, 12.37], [4.61, 2.66, 12.37], [3.08, 0.0, 12.37], [1.54, 2.66, 12.37], [0.0, 3.55, 13.0], [1.54, 0.89, 13.0], [3.08, 3.55, 13.0], [4.61, 0.89, 13.0], [1.54, 0.89, 14.88], [0.0, 3.55, 14.88], [4.61, 0.89, 14.88], [3.08, 3.55, 14.88], [1.54, 4.44, 15.51], [3.08, 1.78, 15.51], [4.61, 4.44, 15.51], [0.0, 1.78, 15.51], [3.08, 1.78, 17.39], [1.54, 4.44, 17.39], [0.0, 1.78, 17.39], [4.61, 4.44, 17.39], [0.0, 0.0, 18.02], [4.61, 2.66, 18.02], [3.08, 0.0, 18.02], [1.54, 2.66, 18.02], [4.61, 2.66, 19.9], [3.08, 5.33, 19.9], [1.54, 2.66, 19.9], [0.0, 5.33, 19.9], [1.54, 0.89, 20.53], [0.0, 3.55, 20.53], [4.61, 0.89, 20.53], [3.08, 3.55, 20.53], [6.15, 3.55, 22.42], [1.54, 0.89, 22.42], [3.08, 3.55, 22.42], [4.61, 0.89, 22.42], [3.08, 1.78, 23.05], [1.54, 4.44, 23.04], [0.0, 1.78, 23.04], [4.62, 4.44, 23.04], [1.54, 4.44, 24.92], [3.08, 1.78, 24.95], [4.61, 4.44, 24.92], [0.0, 1.77, 24.92], [4.63, 2.67, 25.56], [3.08, 5.33, 25.53], [1.52, 2.67, 25.56], [6.15, 5.31, 25.56], [0.02, 10.65, 27.43], [4.54, 2.64, 27.45], [0.0, 5.41, 27.44], [1.64, 2.61, 27.45], [1.53, 0.87, 28.01], [3.08, 3.58, 28.02], [4.64, 0.89, 28.01], [0.0, 7.11, 6.51], [3.08, 8.88, 7.15], [4.67, 6.25, 7.4], [6.15, 8.81, 7.4], [1.48, 6.25, 7.4], [0.0, 7.1, 8.21], [4.6, 9.76, 7.85], [3.08, 7.12, 7.86], [1.55, 9.76, 7.85], [4.61, 9.76, 9.83], [6.15, 7.1, 9.99], [1.54, 9.76, 9.83], [3.08, 7.11, 9.83], [1.55, 8.0, 10.48], [3.08, 5.33, 10.44], [4.6, 8.0, 10.48], [6.15, 5.31, 10.48], [3.08, 5.33, 12.37], [1.54, 7.99, 12.37], [0.0, 5.33, 12.37], [4.61, 7.99, 12.37], [3.08, 8.88, 13.0], [4.61, 6.22, 13.0], [6.15, 8.88, 13.0], [1.54, 6.22, 13.0], [4.61, 6.22, 14.88], [3.08, 8.88, 14.88], [1.54, 6.22, 14.88], [6.15, 8.88, 14.88], [4.61, 9.77, 15.51], [0.0, 7.1, 15.51], [1.54, 9.77, 15.51], [3.08, 7.1, 15.51], [6.15, 7.1, 17.39], [4.61, 9.77, 17.39], [3.08, 7.1, 17.39], [1.54, 9.77, 17.39], [3.08, 5.33, 18.02], [1.54, 7.99, 18.02], [0.0, 5.33, 18.02], [4.61, 7.99, 18.02], [1.54, 7.99, 19.9], [0.0, 10.66, 19.9], [4.61, 7.99, 19.9], [3.08, 10.66, 19.9], [4.61, 6.22, 20.53], [3.08, 8.88, 20.53], [1.54, 6.22, 20.53], [6.15, 8.88, 20.53], [3.08, 8.88, 22.42], [4.61, 6.22, 22.42], [6.15, 8.88, 22.42], [1.54, 6.22, 22.42], [6.15, 7.1, 23.05], [4.61, 9.77, 23.04], [3.08, 7.11, 23.04], [1.54, 9.77, 23.04], [4.62, 9.77, 24.92], [6.15, 7.1, 24.95], [1.53, 9.77, 24.92], [3.07, 7.1, 24.92], [1.55, 8.0, 25.56], [6.15, 0.0, 25.53], [4.6, 8.0, 25.56], [3.08, 10.64, 25.56], [3.06, 5.32, 27.43], [1.43, 7.93, 27.45], [3.07, 0.08, 27.44], [4.69, 7.97, 27.45], [4.59, 6.21, 28.01], [6.15, 8.91, 28.02], [1.55, 6.2, 28.01], [1.54, 1.03, 39.36], [3.12, 3.61, 39.36], [6.11, 3.61, 39.36], [4.62, 1.0, 39.63], [4.62, 4.53, 37.08], [3.13, 1.84, 37.1], [6.1, 1.84, 37.09], [1.54, 4.48, 37.1], [1.54, 0.99, 34.76], [3.08, 3.6, 34.76], [0.0, 3.6, 34.76], [4.62, 0.96, 34.76], [4.66, 4.37, 32.45], [3.11, 1.83, 32.48], [0.09, 1.97, 32.36], [1.56, 4.5, 32.46], [1.58, 0.88, 30.22], [3.08, 3.58, 30.24], [0.03, 3.52, 29.42], [4.63, 0.88, 30.25], [1.54, 6.35, 39.36], [3.12, 8.94, 39.36], [6.11, 8.94, 39.36], [4.62, 6.33, 39.63], [4.62, 9.86, 37.08], [3.13, 7.16, 37.1], [6.1, 7.16, 37.09], [1.54, 9.81, 37.1], [1.54, 6.32, 34.76], [3.08, 8.93, 34.76], [0.0, 8.93, 34.76], [4.62, 6.29, 34.76], [4.57, 9.7, 32.45], [2.99, 7.3, 32.36], [-0.03, 7.16, 32.48], [1.52, 9.83, 32.46], [1.5, 6.21, 30.23], [3.05, 8.85, 29.41], [-0.0, 8.9, 30.24], [4.6, 6.21, 30.25]], "largest_force_eV_per_A": 0.013}, "notes_on_the_results": {"known_limit": "Against measurements of liquid metals on crystals with a gap, this method's works of separation did worse than predicting no change. They are those of ideal, clean faces, and can be many times the measured ones, above all on diamond, SiC and nitrides. Our DFT code often warns that a k-mesh, which is shifted off Γ, lacks the crystal's symmetry. For 107 bulk crystals with that warning, the HSE06 gaps were within 0.1 eV of VASP's. Its effect on the slabs is untested. ", "warnings": ["The slab of SiC carries a field, by which its levels are put 0.51 eV higher at the interface than in its middle. The values are less sure for that.", "Alone, the slab of SiC has states deep in its gap, as a face that isn't fully reconstructed does. Its bare levels, the dipole and the work may therefore be far from a real surface's, and so may the line-up where the crystals hardly bond."]}, "run_times": ["structure search with the learned potential PET-MAD and D3 (184 atoms): 612 s on 16 vCPUs (AMD EPYC).", "r²SCAN+rVV10 potentials and edges of a bulk crystal in our DFT code (2 atoms): 6 s on 16 vCPUs (Intel Xeon).", "HSE06 band edges of a bulk crystal in our DFT code (2 atoms): 8 s on 16 vCPUs (Intel Xeon).", "r²SCAN+rVV10 relaxation of a slab in our DFT code, 5 runs (40 to 184 atoms): 169 to 809 s each on 16 vCPUs (Intel Xeon).", "r²SCAN+rVV10 single point of a slab in our DFT code, 5 runs (40 to 184 atoms): 95 to 803 s each on 16 vCPUs (Intel Xeon)."]}